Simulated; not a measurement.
{"series": "The size of Ag on a site of Ga in crystals with a gap, at the charge -1", "what_changes": "the host", "about": "These values are gathered from the members' own records, and the series may have further members that aren't given here. A pair of members is compared in the methods that have both. The methods disagree on it if two put it in opposite orders, each by more than any stated margin, and it's otherwise too close to tell if one is within that margin. Signs are counted likewise. A percentage is null where the mean size is within the margin. Agreement between methods doesn't show that they're right.", "quantities": [{"quantity": "the relaxation volume with the Fermi level tied to the valence band's edge, in Å³", "methods_and_checks": ["Plane-wave PAW DFT, from supercells' stresses, with each method on its own lattice. Against measurements, and as a share of their mean size, HSE06 missed the volumes of 12 dopants in Si, Ge, GaAs and diamond by 20% on average, the pressure shifts of 16 levels in Si, Ge, GaAs and InP by 19%, and the traceless dipoles of 6 defects in Si and diamond by 26%, with every clear sign right. Most of those levels' shifts are largely the band's own. No other host was checked, and so no oxide or nitride."], "members": [{"member": "In0.5Ga0.5As ordered in (001) planes", "HSE06": 5.6, "DD-r²SCAN": 5.5, "r²SCAN": 5.3}, {"member": "crystalline InGaZnO4 with Ga and Zn ordered", "HSE06": 8.8, "DD-r²SCAN": 8.5, "r²SCAN": 8.5, "HSEsol": 8.0}, {"member": "wurtzite GaN", "HSE06": 8.1, "DD-r²SCAN": 8.1, "HSEsol": 7.5}, {"member": "zinc-blende GaAs", "HSE06": 5.9, "DD-r²SCAN": 5.7, "r²SCAN": 5.5}, {"member": "zinc-blende GaP", "HSE06": 4.4, "DD-r²SCAN": 4.4, "r²SCAN": 4.0}, {"member": "β-Ga2O3", "HSE06": 10.3, "DD-r²SCAN": 10.0, "r²SCAN": 10.4}], "agreement": {"margin": 0.7, "all methods": {"on_each_member's_sign": {"agree": 6, "disagree": 0}, "on_each_pair's_order": {"agree": 13, "disagree": 0, "too_close_to_tell": 2}}, "DD-r²SCAN against HSE06": {"on_each_member's_sign": {"agree": 6, "disagree": 0}, "on_each_pair's_order": {"agree": 13, "disagree": 0, "too_close_to_tell": 2}, "mean_difference": -0.15, "mean_absolute_difference_as_percent_of_the_mean_size": 2.1, "mean_absolute_difference_in_changes_between_members_as_percent_of_their_mean_size": 6.1}, "r²SCAN against HSE06": {"on_each_member's_sign": {"agree": 5, "disagree": 0}, "on_each_pair's_order": {"agree": 9, "disagree": 0, "too_close_to_tell": 1}, "mean_difference": -0.26, "mean_absolute_difference_as_percent_of_the_mean_size": 4.3, "mean_absolute_difference_in_changes_between_members_as_percent_of_their_mean_size": 7.3}, "HSEsol against HSE06": {"on_each_member's_sign": {"agree": 2, "disagree": 0}, "on_each_pair's_order": {"agree": 0, "disagree": 0, "too_close_to_tell": 1}, "mean_difference": -0.7, "mean_absolute_difference_as_percent_of_the_mean_size": 8.3, "mean_absolute_difference_in_changes_between_members_as_percent_of_their_mean_size": 28.6}}}]}